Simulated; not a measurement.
{"property": "how strain changes a point defect's energies", "host": "3C-SiC", "formula": "SiC", "defect": "B on a site of C paired with O on a site of C", "symbol": "B_C–O_C", "method": "Plane-wave PAW DFT, in a supercell of 256 sites with one k-point away from Γ, Gaussian smearing of 0.01 eV and no symmetry, at 0 K and without vibrations, dispersion or spin–orbit coupling. Each charge starts from its own lowest site, structure and spin, which a search of many sites, rebonded shapes and random moves had found in r²SCAN and HSE06, without strain and with an older build. HSE06 relaxed the atoms to 0.005 eV/Å without strain, and to 0.01 at each strain of the series. DD-r²SCAN and r²SCAN each moved the atoms again, without strain. Each method has its own lattice and elastic constants, and its cutoff's middle is 510 eV in HSE06, 570 eV in DD-r²SCAN and 570 eV in r²SCAN. DD-r²SCAN is a dielectric-dependent global hybrid on r²SCAN, whose 15.3% of exact exchange is the inverse of r²SCAN's optical permittivity. G₀W₀ gives only the slope of the host's gap, on r²SCAN's orbitals and lattice and among 6×6×6 k-points. Each relaxed cell was searched for lower electronic states. A strained one starts from the unstrained structure and magnetic order, so another form may come lower under strain. Dipoles come from the stress less the perfect supercell's, averaged over the defect's own symmetry. Charged formation energies have Kumagai and Oba's correction, with r²SCAN's static permittivity and its slope in the strain. Their dipoles take the band edge's own slope, in place of the program's estimated offset.", "known_error": "Against measurements, and as a share of their mean size, HSE06 missed the volumes of 12 dopants in Si, Ge, GaAs and diamond by 20% on average, the pressure shifts of 16 levels in Si, Ge, GaAs and InP by 19%, and the traceless dipoles of 6 defects in Si and diamond by 26%, with every clear sign right. Most of those levels' shifts are largely the band's own. No other host was checked, and so no oxide or nitride.", "definitions": "Strain and stress are positive in tension. The conventional cell's a lies along x and its b in the plane of x and y, and tensors are listed as xx, yy, zz, yz, xz and xy. The elastic dipole is minus the formation energy's slope in the strain, with the atoms' chemical potentials fixed. The relaxation volume is that energy's slope in the pressure, where 1 Å³ is 6.24 meV/GPa. It's the crystal's change of volume at a fixed number of sites. An atom's listed neighbours are only its nearest, and may leave out bonds that are over about a tenth longer. A charged defect's values depend on where its electrons go, and have the Fermi level tied to the valence band's top unless they name the conduction band. Where a strain splits either edge, dipoles and slopes take its mean, while the series takes the highest valence state and the lowest conduction one. Under biaxial strain the crystal is a film on the named plane with a free face, and under uniaxial stress a bar along the named direction with free sides, both by linear elasticity. Slopes are for the printed orientation under each equivalent plane or direction. The series takes at each sign the one that lowers the energy most, as if the defect could turn.", "notes": [], "host_crystal": {"space_group": "F-43m", "a_b_c_Å": {"HSE06": [4.349, 4.349, 4.349], "DD-r²SCAN": [4.344, 4.344, 4.344], "r²SCAN": [4.357, 4.357, 4.357]}, "volume_per_atom_Å3": {"HSE06": 10.28, "DD-r²SCAN": 10.25, "r²SCAN": 10.34}, "bulk_modulus_GPa": {"HSE06": 232, "DD-r²SCAN": 235, "r²SCAN": 226}, "elastic_constants_in_HSE06_GPa": {"C11": 416, "C12": 140, "C44": 259}, "band_gap_eV": {"HSE06": 2.22, "DD-r²SCAN": 2.6, "r²SCAN": 1.72}, "gap_under_pressure_meV_per_GPa": {"HSE06": -2.6, "DD-r²SCAN": -1.9, "r²SCAN": -2.8, "G₀W₀": -0.7}, "dipole_to_add_per_unit_charge_for_the_conduction_band_in_HSE06_eV": [-0.6, -0.6, -0.6, 0.0, 0.0, 0.0]}, "states": [{"charge": 1, "net_spin_μB": 0, "structure_in_HSE06": {"point_group_within_0.04_Å": "m", "in_words": "One B has 4 Si at 1.85 to 1.95 Å, and lies on a site of C, which in the perfect crystal has 4 neighbours at a mean 1.88 Å. One O has 3 Si at 1.88 to 1.93 Å, and lies 0.18 Å from a site of C, which in the perfect crystal has 4 neighbours at a mean 1.88 Å.", "nearest_atoms_Å": ["O -1.14 -0.03 1.14", "B 1.14 0.03 -1.14", "Si 0.20 1.31 -0.20", "Si -2.17 1.17 2.17", "Si 2.27 -1.05 -0.04", "Si 0.04 -1.05 -2.27", "Si -2.16 -1.09 -0.10", "Si 0.10 -1.09 2.16", "Si 2.25 1.18 -2.25"]}, "Bader_charges_and_volumes_in_HSE06": "B -2.83 e and 17.2 Å³; O -1.69 e and 12.9 Å³; the perfect host's C -2.86 e and 16.3 Å³; the perfect host's Si +2.86 e and 4.3 Å³", "elastic_dipole_eV": {"HSE06": [4.7, 6.7, 4.7, -2.1, -0.8, 2.1], "DD-r²SCAN": [4.7, 6.8, 4.7, -2.3, -0.9, 2.3], "r²SCAN": [4.9, 7.0, 4.9, -2.1, -0.8, 2.1]}, "relaxation_volume_Å3": {"HSE06": 3.7, "DD-r²SCAN": 3.7, "r²SCAN": 4.0}, "relaxation_volume_with_the_Fermi_level_at_the_conduction_band_Å3": {"HSE06": 3.3, "DD-r²SCAN": 3.4, "r²SCAN": 3.5}, "slopes_of_the_formation_energy": {"meV_per_%_of_biaxial_strain": {"(0 0 1), (1 0 0)": {"HSE06": -82, "DD-r²SCAN": -84, "r²SCAN": -87}, "(0 1 0)": {"HSE06": -48, "DD-r²SCAN": -49, "r²SCAN": -53}}, "meV_per_%_of_strain_under_uniaxial_stress": {"[1 1 0], [0 1 -1]": {"HSE06": -63, "DD-r²SCAN": -66, "r²SCAN": -66}, "[1 -1 0], [0 1 1]": {"HSE06": -24, "DD-r²SCAN": -24, "r²SCAN": -26}, "[1 0 -1]": {"HSE06": -33, "DD-r²SCAN": -35, "r²SCAN": -36}, "[1 0 1]": {"HSE06": -18, "DD-r²SCAN": -17, "r²SCAN": -20}}}}], "agreement_of_the_methods": "Each of the defect's volumes and slopes has 3 methods. Of the 8 that aren't close to zero, they agree on every sign, and their range is a median 8% of the largest size.", "series_in_HSE06": {"hydrostatic_pressure": {"volume_change_%": [-1.5, 0.0, 1.5], "pressure_GPa": [3.59, 0.0, -3.37], "band_gap_eV": [2.214, 2.224, 2.232], "charge_+1": {"change_in_formation_energy_meV": [79, 0, -82], "the_same_at_the_conduction_band_meV": [69, 0, -74], "mean_distance_from_B_to_its_4_nearest_Si_Å": [1.895, 1.905, 1.915], "mean_distance_from_O_to_its_3_nearest_Si_Å": [1.908, 1.911, 1.914]}}, "biaxial_strain_on_(0 0 1)_unless_another_is_named": {"strain_%": [-2.0, -1.0, 0.0, 1.0, 2.0], "stress_GPa": [-9.89, -4.78, 0.0, 4.47, 8.65], "volume_change_per_unit_strain": 1.33, "band_gap_eV": [2.02, 2.123, 2.224, 2.052, 1.89], "rise_of_the_valence_top_beyond_its_mean_slope_meV": [89, 42, 0, 77, 153], "what_spin–orbit_coupling_would_add_to_that_rise_meV": [0, 0, 0, -4, -4], "charge_+1": {"plane": ["(0 1 0)", "(0 1 0)", null, "(0 0 1)", "(0 0 1)"], "change_in_formation_energy_meV": [161, 84, 0, -13, -42], "the_same_at_the_conduction_band_meV": [-43, -17, 0, -184, -375], "mean_distance_from_B_to_its_4_nearest_Si_Å": [1.89, 1.898, 1.905, 1.914, 1.924], "mean_distance_from_O_to_its_3_nearest_Si_Å": [1.893, 1.901, 1.911, 1.911, 1.912]}}, "uniaxial_stress_along_[1 1 0]_unless_another_is_named": {"strain_%": [-1.0, 0.0, 1.0], "stress_GPa": [-5.02, 0.0, 4.76], "volume_change_per_unit_strain": 0.7, "band_gap_eV": [2.122, 2.224, 2.128], "rise_of_the_valence_top_beyond_its_mean_slope_meV": [70, 0, 40], "what_spin–orbit_coupling_would_add_to_that_rise_meV": [-5, 0, -4], "charge_+1": {"direction": ["[1 0 1]", null, "[1 1 0]"], "change_in_formation_energy_meV": [85, 0, -30], "the_same_at_the_conduction_band_meV": [-17, 0, -126], "mean_distance_from_B_to_its_4_nearest_Si_Å": [1.9, 1.905, 1.91], "mean_distance_from_O_to_its_3_nearest_Si_Å": [1.898, 1.911, 1.901]}}}, "run_times": ["HSE06 relaxation and search for lower states of the perfect supercell, in the DFT code (256 atoms): 37 s on one H200.", "HSE06 relaxation and search for lower states, in the DFT code (256 atoms): 43 s on one H200.", "HSE06 relaxations and searches for lower states under strain of the perfect supercell, in the DFT code, 3 runs (256 atoms): 50 to 97 s each on one H200.", "HSE06 relaxations and searches for lower states under strain of the perfect supercell, in the DFT code, 2 runs (256 atoms): 57 to 106 s each on one H100.", "HSE06 relaxations and searches for lower states under strain, in the DFT code (256 atoms): 219 s on one H200.", "DD-r²SCAN relaxation and search for lower states of the perfect supercell, in the DFT code (256 atoms): 44 s on one H200.", "DD-r²SCAN relaxation and search for lower states, in the DFT code (256 atoms): 45 s on one H200.", "r²SCAN relaxation and search for lower states of the perfect supercell, in the DFT code (256 atoms): 160 s on 8 vCPUs (AMD EPYC).", "r²SCAN relaxation and search for lower states, in the DFT code (256 atoms): 159 s on 8 vCPUs (AMD EPYC)."]}